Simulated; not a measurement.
{"formula": "LiMgPd2In2", "space_group": "P-3m1", "property": "orbital make-up of the electronic states", "method": {"name": "r²SCAN, with Löwdin's projections of the states", "program": "our DFT code", "known_error": "In our tests on 61 crystals, our DFT code and VASP agreed within 0.05 eV on a centre and 1 point on a share nine times in ten, but another choice of orbitals often changes a share by 10 to 60% of itself, and typically moves a centre by 0.1 eV, or by 0.3 for an early metal's d and 0.7 for a metal's p."}, "notes": ["Our DFT code projects the states on free atoms' orbitals, made orthogonal by Löwdin's method, and our own script averages over energy, so counts and shares are approximate.", "A shell's centre is the mean energy of the middle 80% of its filled states, over all its element's atoms, and its marks are the means around their 10% and 90% points. Its count includes its share of the bonds, so a formally empty shell has one too.", "Energies are from the Fermi level, and states are counted down to −12 eV, or −17 for In 5s and In 5p. A shell may have gaps between its marks, so its centre is a mean and needn't be a level. Weight in a distant band can pull a mark far out, and the centre too.", "Densities of states are of both spins, and are converged to about 5%, except beside narrow peaks and in dips. Those at the Fermi level are averaged over about 0.1 eV, so beside a steep edge they take in its tail.", "The rest of the states lies in shells that aren't named, such as most elements' outer s, or in no orbital, as between the atoms. Most metals' empty p shells aren't projected on, so their neighbours' counts and shares take in part of that weight.", "These states are calculated without spin–orbit coupling, which would split In 5p."], "structure": {"cell": {"a": 4.581, "c": 5.617}, "sites": [["Li", "1a", 0, 0, 0], ["Mg", "1b", 0, 0, 0.5], ["Pd", "2d", "1/3", "2/3", 0.3266], ["In", "2d", "1/3", "2/3", 0.8251]], "relaxed_in": "r²SCAN", "starting_structure": "a guess, made by putting other elements into another crystal's structure, and relaxing or resizing it with learned potentials"}, "values": {"filled_shells": {"Pd 4d": {"electrons_per_atom": 9.5, "centre_eV": -3.33, "lower_mark_eV": -4.5, "upper_mark_eV": -2.2}, "In 5s": {"electrons_per_atom": 1.2, "centre_eV": -6.16, "lower_mark_eV": -8.3, "upper_mark_eV": -1.7}, "In 5p": {"electrons_per_atom": 2.5, "centre_eV": -3.06, "lower_mark_eV": -6.3, "upper_mark_eV": -0.6}}, "states_at_the_fermi_level_per_eV_per_atom": 0.25, "mean_states_per_eV_per_atom_in_ranges_from_the_fermi_level": {"−1.5 to 0 eV": 0.33, "−0.3 to 0 eV": 0.26, "0 to 0.3 eV": 0.24, "0 to 1.5 eV": 0.23}, "shares_at_the_fermi_level_percent": {"In 5p": 52, "Pd 4d": 23, "In 5s": 7, "the rest": 18}, "states_at_the_fermi_level_per_eV_per_atom_of_its_element": {"Pd 4d": 0.17, "In 5s": 0.051, "In 5p": 0.38}}, "ground_state": {"method": "r²SCAN", "program": "our DFT code", "energy_above_hull_meV_per_atom": 0, "magnetic_order": "none"}, "notes_on_the_results": {"notes": ["Within 1.5 eV of the Fermi level the density of states, per eV and atom and averaged over about 0.1 eV, is highest (0.39) at the lower end of that range. Within 1.5 eV of the Fermi level it is lowest (0.21) at +1.35 eV."]}, "run_times": {"this_property": ["Our DFT code, r²SCAN single point with density of states (6 atoms, 567 k-points, 3,468-point k-mesh for the density of states): 7 s on 16 vCPUs (AMD EPYC)."]}}